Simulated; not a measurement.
{"property": "how strain changes a point defect's energies", "host": "rutile SnO2", "formula": "SnO2", "defect": "Al on a site of Sn", "symbol": "Al_Sn", "method": "Plane-wave PAW DFT, in a supercell of 120 sites with one k-point away from Γ, Gaussian smearing of 0.01 eV and no symmetry, at 0 K and without vibrations, dispersion or spin–orbit coupling. Each charge starts from its own lowest site, structure and spin, which a search of many sites, rebonded shapes and random moves had found in r²SCAN and HSE06, without strain and with an older build. HSE06 relaxed the atoms to 0.005 eV/Å without strain, and to 0.01 at each strain of the series. DD-r²SCAN, r²SCAN and HSEsol each moved the atoms again, without strain. Each method has its own lattice and elastic constants, and its cutoff's middle is 510 eV in HSE06, 570 eV in DD-r²SCAN, 570 eV in r²SCAN and 570 eV in HSEsol. DD-r²SCAN is a dielectric-dependent global hybrid on r²SCAN, whose 24.3% of exact exchange is the inverse of r²SCAN's optical permittivity. G₀W₀ gives only the slope of the host's gap, on r²SCAN's orbitals and lattice and among 4×4×4 k-points, and warned that its gap or screening isn't converged. Each relaxed cell was searched for lower electronic states, with an open shell's net spin held. A strained one starts from the unstrained structure and magnetic order, so another form may come lower under strain. Dipoles come from the stress less the perfect supercell's, averaged over the defect's own symmetry. Charged formation energies have Kumagai and Oba's correction, with r²SCAN's static permittivity and its slope in the strain. Their dipoles take the band edge's own slope, in place of the program's estimated offset.", "known_error": "Against measurements, and as a share of their mean size, HSE06 missed the volumes of 12 dopants in Si, Ge, GaAs and diamond by 20% on average, the pressure shifts of 16 levels in Si, Ge, GaAs and InP by 19%, and the traceless dipoles of 6 defects in Si and diamond by 26%, with every clear sign right. Most of those levels' shifts are largely the band's own. No other host was checked, and so no oxide or nitride.", "definitions": "Strain and stress are positive in tension. The conventional cell's a lies along x and its b in the plane of x and y, and tensors are listed as xx, yy, zz, yz, xz and xy. The elastic dipole is minus the formation energy's slope in the strain, with the atoms' chemical potentials fixed. The relaxation volume is that energy's slope in the pressure, where 1 Å³ is 6.24 meV/GPa. It's the crystal's change of volume at a fixed number of sites. An atom's listed neighbours are only its nearest, and may leave out bonds that are over about a tenth longer. A charged defect's values depend on where its electrons go, and have the Fermi level tied to the valence band's top unless they name the conduction band. Where a strain splits either edge, dipoles and slopes take its mean, while the series takes the highest valence state and the lowest conduction one. Under biaxial strain the crystal is a film on the named plane with a free face, and under uniaxial stress a bar along the named direction with free sides, both by linear elasticity. Slopes are for the printed orientation under each equivalent plane or direction. The series takes at each sign the one that lowers the energy most, as if the defect could turn. Each charge is oriented and turned by itself, so the difference of two charges' printed slopes needn't be a level's. The values hold only for the printed form and its copies under the host's symmetry. Any form on an unlike site or along an unlike bond wasn't strained, though it can lie close in energy and have slopes of the other sign.", "notes": ["All the methods share a supercell and k-point that needn't have the host's symmetry. Where an unpaired electron has nearly equal orbitals to choose from, that can pick one or turn the dipole.", "r²SCAN has no value for the charge +1, since a carrier spread over the supercell.", "r²SCAN has no value for the charge 0, since its spin was shared out differently."], "host_crystal": {"space_group": "P4_2/mnm", "a_b_c_Å": {"HSE06": [4.755, 4.755, 3.188], "DD-r²SCAN": [4.721, 4.721, 3.172], "r²SCAN": [4.76, 4.76, 3.201], "HSEsol": [4.718, 4.718, 3.172]}, "volume_per_atom_Å3": {"HSE06": 12.01, "DD-r²SCAN": 11.78, "r²SCAN": 12.08, "HSEsol": 11.77}, "bulk_modulus_GPa": {"HSE06": 206, "DD-r²SCAN": 227, "r²SCAN": 203, "HSEsol": 220}, "elastic_constants_in_HSE06_GPa": {"C11": 259, "C12": 173, "C13": 155, "C33": 454, "C44": 101, "C66": 206}, "band_gap_eV": {"HSE06": 2.94, "DD-r²SCAN": 4.32, "r²SCAN": 1.78, "HSEsol": 3.08}, "gap_under_pressure_meV_per_GPa": {"HSE06": 55.0, "DD-r²SCAN": 53.7, "r²SCAN": 53.5, "HSEsol": 53.4, "G₀W₀": 69.0}, "dipole_to_add_per_unit_charge_for_the_conduction_band_in_HSE06_eV": [10.5, 10.5, 15.2, 0.0, 0.0, 0.0]}, "states": [{"charge": 1, "net_spin_μB": 2, "structure_in_HSE06": {"point_group_within_0.04_Å": "1", "in_words": "One Al has 6 O at 1.83 to 2.09 Å, and lies 0.24 Å from a site of Sn, which in the perfect crystal has 6 neighbours at a mean 2.06 Å. The largest moments, in μB, are 0.85 on O and 0.84 on O.", "nearest_atoms_Å": ["Al 0.00 0.00 0.00", "O 1.21 1.38 0.11", "O 0.71 -0.96 -1.41", "O -1.08 0.81 -1.38", "O 0.66 -0.94 1.55", "O -1.57 -1.38 0.10", "O -1.09 0.88 1.54"]}, "Bader_charges_and_volumes_in_HSE06": "Al +2.59 e and 3.4 Å³; the perfect host's O -1.32 e and 13.1 Å³; the perfect host's Sn +2.64 e and 9.8 Å³", "elastic_dipole_eV": {"HSE06": [-6.3, -5.9, -9.1, 0.6, -0.1, 0.8], "DD-r²SCAN": [-6.4, -6.1, -9.2, 0.5, -0.2, 0.9], "HSEsol": [-7.1, -6.6, -9.6, 0.7, -0.1, 0.6]}, "relaxation_volume_Å3": {"HSE06": -5.1, "DD-r²SCAN": -4.8, "HSEsol": -5.3}, "relaxation_volume_with_the_Fermi_level_at_the_conduction_band_Å3": {"HSE06": 3.7, "DD-r²SCAN": 3.8, "HSEsol": 3.2}, "slopes_of_the_formation_energy": {"meV_per_%_of_biaxial_strain": {"(0 0 1)": {"HSE06": 60, "DD-r²SCAN": 61, "HSEsol": 69}}, "meV_per_%_of_strain_under_uniaxial_stress": {"[1 0 0]": {"HSE06": 16, "DD-r²SCAN": 15, "HSEsol": 18}, "[0 1 0]": {"HSE06": 9, "DD-r²SCAN": 9, "HSEsol": 10}}}}, {"charge": 0, "net_spin_μB": 1, "structure_in_HSE06": {"point_group_within_0.04_Å": "mm2", "in_words": "One Al has 5 O at 1.85 to 1.94 Å and 1 O at 2.12 Å, and lies 0.19 Å from a site of Sn, which in the perfect crystal has 6 neighbours at a mean 2.06 Å. The largest moments, in μB, are 0.82 on O.", "nearest_atoms_Å": ["Al 0.00 0.00 0.00", "O -1.32 -1.30 0.00", "O -0.75 1.01 1.47", "O 1.01 -0.76 -1.47", "O 1.01 -0.76 1.47", "O -0.75 1.01 -1.47", "O 1.50 1.49 0.00"]}, "Bader_charges_and_volumes_in_HSE06": "Al +2.59 e and 3.4 Å³", "elastic_dipole_eV": {"HSE06": [-8.0, -8.0, -12.1, 0.0, 0.0, 5.4], "DD-r²SCAN": [-8.3, -8.3, -12.5, 0.0, 0.0, 6.0], "HSEsol": [-8.6, -8.6, -12.7, 0.0, 0.0, 4.9]}, "relaxation_volume_Å3": {"HSE06": -6.8, "DD-r²SCAN": -6.4, "HSEsol": -6.8}, "slopes_of_the_formation_energy": {"meV_per_%_of_biaxial_strain": {"(0 0 1)": {"HSE06": 77, "DD-r²SCAN": 78, "HSEsol": 82}}, "meV_per_%_of_strain_under_uniaxial_stress": {"[1 0 0], [0 1 0]": {"HSE06": 16, "DD-r²SCAN": 16, "HSEsol": 16}}}}, {"charge": -1, "net_spin_μB": 0, "structure_in_HSE06": {"point_group_within_0.1_Å": "mmm", "in_words": "One Al has 6 O at 1.96 to 1.98 Å, and lies on a site of Sn, which in the perfect crystal has 6 neighbours at a mean 2.06 Å.", "nearest_atoms_Å": ["Al 0.00 0.00 0.00", "O -0.89 0.89 1.50", "O 0.89 -0.89 -1.50", "O 0.89 -0.89 1.50", "O -0.89 0.89 -1.50", "O -1.41 -1.40 0.00", "O 1.41 1.40 0.00"]}, "Bader_charges_and_volumes_in_HSE06": "Al +2.59 e and 3.5 Å³", "elastic_dipole_eV": {"HSE06": [-8.6, -8.6, -13.8, 0.0, 0.0, 1.0], "DD-r²SCAN": [-9.1, -9.1, -14.4, 0.0, 0.0, 0.9], "r²SCAN": [-8.7, -8.7, -13.8, 0.0, 0.0, 1.0], "HSEsol": [-9.0, -9.0, -14.1, 0.0, 0.0, 0.9]}, "relaxation_volume_Å3": {"HSE06": -7.4, "DD-r²SCAN": -7.1, "r²SCAN": -7.6, "HSEsol": -7.2}, "relaxation_volume_with_the_Fermi_level_at_the_conduction_band_Å3": {"HSE06": -16.2, "DD-r²SCAN": -15.7, "r²SCAN": -16.2, "HSEsol": -15.7}, "slopes_of_the_formation_energy": {"meV_per_%_of_biaxial_strain": {"(0 0 1)": {"HSE06": 78, "DD-r²SCAN": 83, "r²SCAN": 78, "HSEsol": 80}}, "meV_per_%_of_strain_under_uniaxial_stress": {"[1 0 0], [0 1 0]": {"HSE06": 16, "DD-r²SCAN": 16, "r²SCAN": 16, "HSEsol": 16}}}}], "levels": [{"transition": "(+1/0)", "above_the_valence_band_eV": {"HSE06": 0.28, "DD-r²SCAN": 0.91, "HSEsol": 0.18}, "growth_of_its_distance_from_the_valence_band_meV_per_GPa": {"HSE06": -10, "DD-r²SCAN": -10, "HSEsol": -9}, "growth_of_its_distance_from_the_conduction_band_meV_per_GPa": {"HSE06": 65, "DD-r²SCAN": 64, "HSEsol": 62}}, {"transition": "(0/-1)", "above_the_valence_band_eV": {"HSE06": 0.75, "DD-r²SCAN": 1.39, "HSEsol": 0.67}, "growth_of_its_distance_from_the_valence_band_meV_per_GPa": {"HSE06": -4, "DD-r²SCAN": -5, "HSEsol": -3}, "growth_of_its_distance_from_the_conduction_band_meV_per_GPa": {"HSE06": 59, "DD-r²SCAN": 58, "HSEsol": 56}}], "agreement_of_the_methods": "Each of the defect's volumes and slopes has 3 to 4 methods. Of the 16 that aren't close to zero, they agree on every sign, and their range is a median 6% of the largest size. They agree on the order of the charges' volumes.", "series_in_HSE06": {"hydrostatic_pressure": {"volume_change_%": [-1.5, 0.0, 1.5], "pressure_GPa": [3.22, 0.0, -2.96], "band_gap_eV": [3.117, 2.944, 2.778], "charge_+1": {"change_in_formation_energy_meV": [-106, 0, 93], "the_same_at_the_conduction_band_meV": [67, 0, -74], "mean_distance_from_Al_to_its_4_nearest_O_Å": [1.879, 1.886, 1.894]}, "charge_0": {"change_in_formation_energy_meV": [-137, 0, 124], "mean_distance_from_Al_to_its_5_nearest_O_Å": [1.913, 1.922, 1.931]}, "charge_-1": {"change_in_formation_energy_meV": [-148, 0, 136], "mean_distance_from_Al_to_its_6_nearest_O_Å": [1.952, 1.964, 1.977]}, "(+1/0)_above_the_valence_band_eV": [0.25, 0.281, 0.312], "(0/-1)_above_the_valence_band_eV": [0.742, 0.753, 0.765]}, "biaxial_strain_on_(0 0 1)": {"strain_%": [-2.0, -1.0, 0.0, 1.0, 2.0], "stress_GPa": [-6.99, -3.38, 0.0, 3.14, 6.02], "volume_change_per_unit_strain": 1.32, "band_gap_eV": [3.184, 3.058, 2.944, 2.844, 2.76], "rise_of_the_valence_top_beyond_its_mean_slope_meV": [-8, -2, 0, -2, -9], "charge_+1": {"change_in_formation_energy_meV": [-158, -70, 0, 50, 76], "the_same_at_the_conduction_band_meV": [82, 44, 0, -51, -109], "mean_distance_from_Al_to_its_4_nearest_O_Å": [1.882, 1.885, 1.886, 1.887, 1.885]}, "charge_0": {"change_in_formation_energy_meV": [-183, -84, 0, 68, 118], "mean_distance_from_Al_to_its_5_nearest_O_Å": [1.917, 1.92, 1.922, 1.923, 1.923]}, "charge_-1": {"change_in_formation_energy_meV": [-181, -84, 0, 70, 125], "mean_distance_from_Al_to_its_6_nearest_O_Å": [1.946, 1.955, 1.964, 1.973, 1.982]}, "(+1/0)_above_the_valence_band_eV": [0.256, 0.266, 0.281, 0.3, 0.324], "(0/-1)_above_the_valence_band_eV": [0.756, 0.754, 0.753, 0.755, 0.76]}, "uniaxial_stress_along_[1 0 0]_unless_another_is_named": {"strain_%": [-1.0, 0.0, 1.0], "stress_GPa": [-1.34, 0.0, 1.36], "volume_change_per_unit_strain": 0.27, "band_gap_eV": [2.968, 2.944, 2.923], "charge_+1": {"direction": ["[1 0 0]", null, "[0 1 0]"], "change_in_formation_energy_meV": [-20, 0, 5], "the_same_at_the_conduction_band_meV": [4, 0, -16], "mean_distance_from_Al_to_its_4_nearest_O_Å": [1.887, 1.886, 1.887]}, "charge_0": {"change_in_formation_energy_meV": [-16, 0, 15], "mean_distance_from_Al_to_its_5_nearest_O_Å": [1.922, 1.922, 1.922]}, "charge_-1": {"change_in_formation_energy_meV": [-13, 0, 19], "mean_distance_from_Al_to_its_6_nearest_O_Å": [1.962, 1.964, 1.966]}, "(+1/0)_above_the_valence_band_eV": [0.285, 0.281, 0.291], "(0/-1)_above_the_valence_band_eV": [0.756, 0.753, 0.756]}}, "run_times": ["HSE06 relaxation and search for lower states of the perfect supercell, in the DFT code (120 atoms): 27 s on one H200.", "HSE06 relaxation and search for lower states, in the DFT code, 3 runs (120 atoms): 22 to 32 s each on one H200.", "HSE06 relaxations and searches for lower states under strain of the perfect supercell, in the DFT code, 3 runs (120 atoms): 38 to 43 s each on one H200.", "HSE06 relaxations and searches for lower states under strain of the perfect supercell, in the DFT code (120 atoms): 67 s on one H100.", "HSE06 relaxations and searches for lower states under strain, in the DFT code, 3 runs (120 atoms): 125 to 172 s each on one H200.", "DD-r²SCAN relaxation and search for lower states of the perfect supercell, in the DFT code (120 atoms): 31 s on one H200.", "DD-r²SCAN relaxation and search for lower states, in the DFT code, 3 runs (120 atoms): 31 to 40 s each on one H200.", "r²SCAN relaxation and search for lower states of the perfect supercell, in the DFT code (120 atoms): 69 s on 8 vCPUs (AMD EPYC).", "r²SCAN relaxation and search for lower states, in the DFT code, 3 runs (120 atoms): 96 to 528 s each on 8 vCPUs (AMD EPYC, Intel Xeon).", "HSEsol relaxation and search for lower states of the perfect supercell, in the DFT code (120 atoms): 30 s on one H200.", "HSEsol relaxation and search for lower states, in the DFT code, 3 runs (120 atoms): 31 to 39 s each on one H200."]}